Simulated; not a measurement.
{"property": "structure and energy of a dislocation's core", "host": "CdTe", "host_structure": "zinc-blende", "dislocation": "30° Shockley partial", "burgers_vector": "1/6⟨112⟩, 2.68 Å long", "line": "⟨110⟩", "glide_plane": "{111}", "form": "shuffle set, without the glide set's core column", "series": "The 30° Shockley partial by host and by form, and the dislocations of CdTe.", "cell": "A periodic cell of 284 atoms, 9.3 Å long along the line, has two straight dislocations of opposite sign, joined by a ribbon of intrinsic stacking fault. Each lies 21 Å from the nearest other, and the cell was strained to cancel its mean stress, except along the line. The two cores are chemically unlike, and can carry opposite charges, which shifts each one's electrostatic potential.", "method": "Plane-wave PAW DFT, at 0 K, with no vibrations or spin–orbit coupling. Every run has a cutoff of 330 eV (the middle of its fade, and below the program's default for many elements), with the DFT code's larger frozen core for Cd and Te, and Gaussian smearing of 0.01 eV. r²SCAN relaxed the structures, at its own lattice. The values in HSE06 and a dielectric-dependent r²SCAN hybrid (13.3% exact exchange, which is 1/ε∞ in r²SCAN) are single points on those. Each supercell's energy follows the DFT code's search for lower electronic states, magnetic ones included. Forces are under 0.005 eV/Å on a 1×1×2 k-mesh that is shifted by a quarter step. The final energies and bands are on Γ-centred meshes, of 1×1×6 in r²SCAN, and 1×1×4 in HSE06 and the dielectric-dependent r²SCAN hybrid.", "search": "Classical potentials, fitted to other crystals of this sort or to this one, relaxed 693 starts from elasticity, some after heating. DFT relaxed 3 of their low or well-known forms. The learned potential PET-MAD then relaxed 320 random leaps from the lowest, and DFT relaxed 2 of its other forms. Only neutral, stoichiometric cells of this period were tried.", "definition": "Energies are for each Å of one dislocation, as the mean of the two. The excess is over the same atoms in the perfect crystal, and depends on this cell. The core's energy is that less the array's anisotropic elastic energy and the fault's, such that a lone dipole of width d along x has 2 E_core + 2 K ln(d/b) + γd. So it depends on the choice of b as the core's radius. The excess volume is the cell's over the crystal's for the same atoms, at the crystal's length along the line. Forms are compared by the core's energy, with r²SCAN's elastic and fault energies in every method.", "known_errors": "This kind of calculation missed its check against measurements. Only 4 of 11 HSE06 level depths were within a factor of 1.5 (median error 61%), and those of partials in CdTe, ZnSe and GaN, which charge each other in these cells, were 680–850% too deep. r²SCAN matched 9 of 11 imaged forms, no better than guessing, missing AlN's edge and GaN's mixed core. Two spacings in CdTe were 1% and 11% too wide. Energies and bond lengths are unchecked. For the lowest forms of 12 partials and Lomer dislocations, a cell with 1.8 times the atoms changed the core's energy by 0.005 eV/Å (2%) on average, and the array's HSE06 gap by 0.05 eV (5%). Split and metallic cores can change several times as much. In 19 random cases, twice as many leaps from another seed found a lower form twice, by up to 0.015 eV/Å (4%), and once missed the first search's, by 0.07 eV/Å (12%). In 58 tests of r²SCAN, PBEsol and RPBE on small cells, these settings gave forces within 0.5% of those at 600 eV with the default cores.", "doubts": ["Some of these results are doubtful; see the notes after them."], "excess_energy_eV_per_ang": {"r²SCAN": 0.453, "HSE06": 0.453, "dielectric-dependent r²SCAN hybrid": 0.473}, "agreement": "They span 0.020 eV/Å, or 4% of their mean size.", "in_r²SCAN": {"core_energy_eV_per_ang": 0.349, "elastic_energy_eV_per_ang": 0.096, "prefactor_K_eV_per_ang": 0.054, "fault_energy_mJ_per_m2": 9, "excess_volume_ang3_per_ang": 7.8, "crystal": {"lattice_ang": {"a": 6.558}, "stiffness_GPa": {"C11": 52, "C12": 35, "C44": 20}}}, "forms": {"energy_over_r²SCAN's_lowest_form_eV_per_ang": {"Cd core: glide set, unreconstructed; Te core: another bonding, which relaxed from the start 'glide set, with its core atoms paired along the line'": {"r²SCAN": 0.0, "HSE06": 0.0, "dielectric-dependent r²SCAN hybrid": 0.0}, "glide set, unreconstructed": {"r²SCAN": 0.002, "HSE06": 0.002, "dielectric-dependent r²SCAN hybrid": 0.002}, "shuffle set, without the glide set's core column": {"r²SCAN": 0.251, "HSE06": 0.247, "dielectric-dependent r²SCAN hybrid": 0.262}}, "agreement": "No method puts another form more than 0.005 eV/Å below r²SCAN's lowest."}, "Kohn_Sham_levels": {"about": "In eV above the perfect crystal's valence edge, as the potential at the atoms farthest from the cores places it, and at the mesh's k-points. They include the shifts from the array's strain and its fault. Where has_gap is false, bands overlap or are partly filled. bands has up to four filled and four empty ones that reach into the gap (in a magnetic cell each is one spin's), each as its lowest and highest level, its filling, and at its end nearest mid-gap its shares within 2.3 bonds of the Te core and the Cd core (where an even spread gives 0.11).", "r²SCAN": {"crystal's_gap": 1.17, "highest_filled_level": 0.86, "lowest_empty_level": 0.86, "has_gap": false}, "HSE06": {"crystal's_gap": 1.52, "highest_filled_level": 0.92, "lowest_empty_level": 1.16, "has_gap": true, "bands": [[0.7, 0.83, 1.0, 0.92, 0.0], [0.83, 0.84, 1.0, 0.87, 0.0], [0.83, 0.88, 1.0, 0.84, 0.0], [0.86, 0.92, 1.0, 0.85, 0.0], [1.16, 2.07, 0.0, 0.03, 0.51]]}, "dielectric-dependent r²SCAN hybrid": {"crystal's_gap": 1.82, "highest_filled_level": 0.94, "lowest_empty_level": 1.43, "has_gap": true}}, "structure_in_r²SCAN": {"about": "z is along the line, and y normal to {111}. The atoms nearest to a core are given as element, x, y and z in Å from its middle, and Löwdin charge in e (less the cell's mean). Atoms count as bonded within 1.2 times the crystal's bond, and like ones that share no unlike neighbour within 1.22 times their covalent radii's sum and 1.4 bonds (1.5 if both lack a neighbour). A core is named after the element of most of its oddly bonded atoms.", "cell_ang": [[24.86, -22.72, 1.12], [23.36, 22.72, -1.49], [0.0, 0.0, 9.27]], "Te core": {"period_ang": 4.64, "in_9.27_ang_of_line": {"rings_of_3_4_5_or_7_atoms": {}, "atoms_without_their_four_usual_neighbours": {"Te bonded to 3 Cd": 6}}, "shortest_and_longest_bonds_ang": {"Cd–Te": [2.75, 2.95]}, "least_and_greatest_bond_angle_deg": [97, 120], "least_and_greatest_Voronoi_volume_percent_over_the_crystal's": [-3.6, 16.8], "electron's_potential_energy_around_it_over_the_far_atoms'_eV": 0.58, "atoms": ["Te 1.99 -0.99 1.15 -0.98", "Te 1.99 -0.99 5.78 -0.98", "Te -2.06 -0.97 2.61 -0.98", "Te -2.06 -0.97 7.25 -0.98", "Te -0.10 2.47 1.89 -1.01", "Te -0.10 2.47 6.52 -1.01", "Cd 3.41 -0.31 3.48 1.06", "Cd 3.41 -0.31 8.11 1.06", "Cd -3.47 -0.29 4.92 1.06", "Cd -3.47 -0.29 0.28 1.06", "Cd -1.21 3.52 8.85 1.07", "Cd -1.21 3.52 4.21 1.07", "Cd -1.99 -3.72 2.81 1.06", "Cd -1.99 -3.72 7.44 1.06", "Cd 2.45 3.49 6.26 1.07", "Cd 2.45 3.49 1.62 1.07", "Cd 2.08 -3.74 0.89 1.06", "Cd 2.08 -3.74 5.52 1.06", "Te 3.83 2.58 3.92 -1.09", "Te 3.83 2.58 8.56 -1.09", "Te -3.93 2.58 9.15 -1.10", "Te -3.93 2.58 4.51 -1.10", "Te -0.63 -4.78 5.16 -1.08", "Te -0.63 -4.78 0.52 -1.08"]}, "Cd core": {"period_ang": 4.64, "in_9.27_ang_of_line": {"rings_of_3_4_5_or_7_atoms": {}, "atoms_without_their_four_usual_neighbours": {"Cd bonded to 3 Te": 6}}, "shortest_and_longest_bonds_ang": {"Cd–Te": [2.72, 2.95]}, "least_and_greatest_bond_angle_deg": [90, 130], "least_and_greatest_Voronoi_volume_percent_over_the_crystal's": [-3.1, 40.4], "electron's_potential_energy_around_it_over_the_far_atoms'_eV": -0.58, "atoms": ["Cd -2.81 1.61 5.73 1.03", "Cd -2.81 1.61 1.10 1.03", "Cd 0.11 -3.36 0.51 1.04", "Cd 0.11 -3.36 5.14 1.04", "Cd 3.17 1.51 9.01 1.03", "Cd 3.17 1.51 4.38 1.03", "Te -3.51 0.24 3.40 -1.08", "Te -3.51 0.24 8.04 -1.08", "Te 1.59 -3.58 2.82 -1.08", "Te 1.59 -3.58 7.46 -1.08", "Te 3.93 0.18 6.70 -1.08", "Te 3.93 0.18 2.07 -1.08", "Te -2.59 -3.61 0.81 -1.07", "Te -2.59 -3.62 5.45 -1.07", "Te -1.90 4.19 1.34 -1.07", "Te -1.90 4.19 5.97 -1.07", "Te 2.26 4.08 8.68 -1.06", "Te 2.26 4.08 4.05 -1.06", "Cd -3.87 -2.63 3.16 1.08", "Cd -3.87 -2.63 7.79 1.08", "Cd 4.30 -2.67 2.46 1.08", "Cd 4.30 -2.67 7.09 1.08", "Cd 0.87 5.03 1.69 1.08", "Cd 0.87 5.03 6.33 1.08"]}}, "notes_on_the_results": {"doubts": ["In r²SCAN this cell has little or no gap, so its energy and structure may depend on the few k-points along the line, and a hybrid's gap or moments there can be false."]}, "run_times": ["r²SCAN relaxations of a clean dipole's atoms and cell, in the DFT code, 3 runs (284 to 288 atoms): 46 to 74 s each on one H200.", "r²SCAN single point of a clean dipole, with a search for lower electronic states, in the DFT code (284 atoms): 40 s on one H200.", "HSE06 single point of a clean dipole, with a search for lower electronic states, in the DFT code (284 atoms): 60 s on one H200.", "dielectric-dependent r²SCAN hybrid single point of a clean dipole, with a search for lower electronic states, in the DFT code (284 atoms): 85 s on one H200.", "r²SCAN relaxations of the stacking fault alone, in the DFT code (12 atoms): 105 s on 8 vCPUs (AMD EPYC).", "a search for other forms of the cores, with the learned potential PET-MAD, 2 runs (288 atoms): 538 to 735 s each on 16 vCPUs (AMD EPYC).", "r²SCAN single point of the perfect supercell, with a search for lower electronic states, in the DFT code (288 atoms): 30 s on one H200.", "HSE06 single point of the perfect supercell, with a search for lower electronic states, in the DFT code (288 atoms): 41 s on one H200.", "dielectric-dependent r²SCAN hybrid single point of the perfect supercell, with a search for lower electronic states, in the DFT code (288 atoms): 60 s on one H200."]}